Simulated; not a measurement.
{"material": "Pm-3m Ca₃PN(100) on I4/mmm Rb₂HgO₂(001)", "family": "junctions of semiconductors and insulators", "design": {"substrate": "Rb2HgO2", "film": "Ca3PN", "fit": 1}, "method": "One abrupt interface between two stoichiometric slabs in vacuum, at 0 K, with the film strained to the substrate. Indices are on the axes of each space group's standard setting. Each crystal was relaxed beforehand in r²SCAN+rVV10 in VASP. The learned potential PET-MAD ranked its faces and endings, and with D3 chose the arrangement, and but for magnetic metals and some other magnets set the film's thinning and inner displacements and each slab's far face, which DFT holds as they are. r²SCAN+rVV10 in our DFT code (PAW, 480 eV, dipole correction) relaxed up to 6 Å on each side of the interface, and the same atoms of each slab alone, for up to three pairs of endings. The values are those of the pair with the highest work of separation less the cost of its two cuts, which is the potential's less what the bare slabs gain in DFT. Band edges are those of the unstrained bulk crystals in HSE06, plus any spin–orbit shift from r²SCAN in VASP, lined up by the atoms' potentials in each slab's middle, and followed to the interface along any field there.", "check_against_measurements": {"summary": "The valence offsets were compared with published measurements on 103 pairs, whatever face was measured, and the conduction offsets on 40, many of them derived from measured gaps. They were 0.91 and 0.93 eV off (root mean square). Half of the valence offsets were within 0.38 eV, but 19 missed by over 1 eV, and the worst by 3.9 eV. Sorted afterwards, those with a face that is said to be made neutral by a partly filled plane, or with a warning of a field, did no better than predicting no change, and those with a gap of over 6 eV were about 1.2 eV off. The work and the dipole are unchecked. About a fifth of the library was added after this comparison: most of its magnets, ordered alloys and semimetals, every crystal of over 24 atoms, and those with Pr, Nd or a noble gas.", "properties": {"valence offset": {"bar": "missed, with a mean error in a change of 0.92 eV, against a bar of 0.35 and 1.76 for predicting no change", "least_change_taken_as_resolved": "0.95 eV"}, "conduction offset": {"bar": "missed, with a mean error in a change of 0.70 eV, against a bar of 0.35 and 1.42 for predicting no change", "least_change_taken_as_resolved": "0.95 eV"}}}, "known_limit": "Our DFT code often warns that a k-mesh, which is shifted off Γ, lacks the crystal's symmetry. For 107 bulk crystals with that warning, the HSE06 gaps were within 0.1 eV of VASP's. Its effect on the slabs is untested.", "warnings": ["Nothing tests how far the two crystals would react in time, or whether this interface could be grown. Other faces, endings or oxygen contents can give very different values."], "caution": "Some of these results are doubtful; see the notes after them.", "substrate": {"formula": "Rb2HgO2", "space_group": "I4/mmm", "lattice_lengths_A": [4.087, 4.087, 14.263], "face": "(001)", "cells_in_the_ending": 1, "outer_planes_before_relaxing": "Rb, O at 0.4 Å, Hg at 2.4 Å", "on_the_relaxed_bare_face": "each element's outermost atom lies at a depth of 0.0 Å for Rb, 0.4 Å for O and 2.4 Å for Hg", "hse06_gap_eV": 3.39, "r2scan_rvv10_gap_without_spin_orbit_coupling_eV": 2.46, "spin_orbit_coupling_included": true, "bare_ionisation_energy_eV": 3.67, "bare_electron_affinity_eV": 0.28}, "film": {"formula": "Ca3PN", "space_group": "Pm-3m", "lattice_lengths_A": [4.697, 4.697, 4.697], "face": "(100)", "cells_in_the_ending": 2, "outer_planes_before_relaxing": "Ca₂N, Ca₂P₂ at 2.3 Å", "on_the_relaxed_bare_face": "each element's outermost atom lies at a depth of 0.0 Å for Ca, 0.1 Å for N and 2.2 Å for P", "note": "The lattice lengths are the unstrained crystal's, and the bare levels the strained film's.", "hse06_gap_eV": 1.62, "r2scan_rvv10_gap_without_spin_orbit_coupling_eV": 1.11, "spin_orbit_coupling_included": false, "bare_ionisation_energy_eV": 2.65, "bare_electron_affinity_eV": 1.03}, "fit": "4 cells of Ca₃PN(100) on 5 of Rb₂HgO₂(001), with [010] along [2-10], in 83.5 Å² and 175 atoms; the film is strained by −2.7% and −2.7% in the plane and +1.0% along its normal", "values": {"valence_offset_eV": 3.28, "conduction_offset_eV": 1.51, "work_of_separation_J_per_m2": 0.61, "shortest_distance_across_A": 2.29, "interface_dipole_eV": 2.26, "alignment": "staggered (type II), with the lower conduction edge in Rb₂HgO₂ and the higher valence edge in Ca₃PN"}, "standard_errors": {"valence_offset_eV": 0.2, "conduction_offset_eV": 0.2, "interface_dipole_eV": 0.2}, "definitions": {"valence_offset_eV": "The film's valence edge less the substrate's.", "conduction_offset_eV": "The film's conduction edge less the substrate's.", "work_of_separation_J_per_m2": "The energy to part the interface into two relaxed slabs, with the film still strained.", "shortest_distance_across_A": "The shortest distance between an atom of the substrate and one of the film.", "interface_dipole_eV": "How far joining raises the film's levels against the substrate's, from where a common vacuum level puts them.", "standard_errors": "Rough allowances for tied endings, a field in a slab, charge in r²SCAN's bands or a semimetal's gap on the k-mesh. They aren't statistical, and leave out the method's own error."}, "search": ["the learned potential PET-MAD, with D3's dispersion, relaxed 32 placings of 2 pairs of endings, and has a work of separation of 0.82 J/m² for this one", "Rb₂HgO₂ ends, before relaxing and in one cell of its face, in Rb, O at 0.4 Å, Hg at 2.4 Å", "Ca₃PN(100) is made neutral by a partly filled outer plane, and ends, before relaxing and in 2 cells of its face, in Ca₂N, Ca₂P₂ at 2.3 Å"], "other_endings": ["in the same DFT with Ca₃PN ending in CaP, Ca₄N₂ at 2.3 Å, which ranks 0.22 J/m² behind: valence offset +2.56 eV, conduction offset +0.79 eV, dipole +1.95 eV and work of separation 0.52 J/m², with a bare ionisation energy of 3.06 eV for Ca₃PN and Ca–O nearest across (its joined cell's furthest atom, of Ca, moved 0.59 Å)"], "bonding": "shortest distance across 2.29 Å (Ca–O, the film's atom first); contacts within 1.17 times their covalent radii and 0.7 Å of both atoms' shortest: Ca–O 4.8 per nm² at 2.29–2.41 Å, N–Rb 2.4 per nm² at 2.65–2.69 Å, Ca–Rb 1.2 per nm² at 4.12 Å", "structure": {"cell_A": [[4.087, 8.174, 0.0], [-8.174, 4.087, 0.0], [0.0, 0.0, 57.6]], "symbols": "Rb O Hg O Rb Rb O Hg O Rb Rb O Hg O Rb Rb O Hg O Rb Rb O Hg O Rb Rb O Hg O Rb Rb O Hg O Rb Rb O Hg O Rb Rb O Hg O Rb Rb O Hg O Rb Rb O Hg O Rb Rb O Hg O Rb Rb O Hg O Rb Rb O Hg O Rb Rb O Hg O Rb Ca Ca N Ca P Ca P Ca Ca N Ca Ca N Ca P Ca P Ca Ca N Ca Ca N Ca P Ca P Ca Ca N Ca Ca N Ca P Ca P Ca Ca N Ca Ca N Ca P Ca P Ca Ca N Ca Ca N Ca P Ca P Ca Ca N Ca Ca N Ca P Ca P Ca Ca N Ca Ca N Ca P Ca P Ca Ca N Ca Ca N Ca P Ca P Ca Ca N Ca Ca N Ca P Ca P Ca Ca N", "substrate_atoms": 75, "positions_from_the_learned_potential_A": [[-2.04, 6.14, 6.55], [-4.08, 4.1, 7.05], [-4.08, 4.09, 9.02], [-0.0, 8.17, 10.99], [-2.04, 6.13, 11.39], [-4.09, 4.09, 13.75], [-2.04, 6.13, 14.16], [-2.04, 6.13, 16.14], [-2.04, 6.13, 18.12], [-4.09, 4.09, 18.53], [-2.04, 6.13, 20.88], [-4.06, 4.01, 21.78], [-4.05, 3.95, 23.74], [-0.02, 8.28, 25.28], [-2.09, 6.31, 24.93], [-2.04, 10.23, 6.55], [-4.08, 8.19, 7.05], [-4.08, 8.18, 9.02], [-4.09, 4.09, 10.99], [-2.04, 10.22, 11.39], [-4.09, 8.17, 13.75], [-2.04, 10.22, 14.16], [-2.04, 10.22, 16.14], [-2.04, 10.22, 18.12], [-4.09, 8.17, 18.53], [-2.04, 10.22, 20.88], [-4.06, 8.17, 21.25], [-4.19, 8.21, 23.19], [-4.0, 4.11, 25.75], [-2.12, 10.28, 25.93], [-6.12, 6.14, 6.55], [-8.17, 4.1, 7.05], [-8.17, 4.09, 9.02], [-4.09, 8.17, 10.99], [-6.13, 6.13, 11.39], [0.0, 0.0, 13.75], [-6.13, 6.13, 14.16], [-6.13, 6.13, 16.14], [-6.13, 6.13, 18.12], [0.0, 0.0, 18.53], [-6.13, 6.13, 20.88], [0.0, 0.03, 21.24], [-8.12, 4.13, 23.2], [-4.3, 8.21, 25.17], [-6.2, 5.96, 25.58], [2.05, 6.14, 6.55], [0.01, 4.1, 7.05], [0.0, 4.09, 9.02], [4.09, 8.17, 10.99], [2.04, 6.13, 11.39], [0.0, 4.09, 13.75], [2.04, 6.13, 14.16], [2.04, 6.13, 16.14], [2.04, 6.13, 18.12], [0.0, 4.09, 18.53], [2.04, 6.13, 20.88], [0.03, 4.07, 21.41], [-0.14, 3.86, 23.34], [-8.12, 4.07, 25.18], [2.03, 6.19, 24.95], [-2.04, 2.05, 6.55], [0.01, 8.19, 7.05], [0.0, 8.18, 9.02], [-0.0, 4.09, 10.99], [-2.04, 2.04, 11.39], [0.0, 8.17, 13.75], [-2.04, 2.04, 14.16], [-2.04, 2.04, 16.14], [-2.04, 2.04, 18.12], [0.0, 8.17, 18.53], [-2.04, 2.04, 20.88], [-0.01, 8.22, 21.35], [0.0, 8.37, 23.29], [-0.3, 3.78, 25.32], [-2.06, 1.76, 26.02], [2.78, 7.49, 50.66], [-2.1, 2.84, 51.05], [-0.36, 1.2, 50.96], [-0.2, 1.51, 48.69], [0.54, 8.11, 48.74], [1.47, 4.86, 48.7], [-1.44, 4.15, 48.39], [2.64, 7.2, 46.6], [-2.5, 2.04, 46.36], [-0.43, 1.06, 46.33], [0.59, 3.11, 46.11], [-0.41, 6.2, 46.37], [1.61, 5.14, 46.4], [-0.43, 1.06, 43.99], [0.59, 8.21, 43.99], [1.61, 5.15, 43.99], [-1.45, 4.13, 43.99], [2.64, 7.19, 41.62], [-2.47, 2.08, 41.62], [-0.43, 1.06, 41.62], [0.59, 3.11, 41.62], [-0.43, 6.17, 41.62], [1.61, 5.15, 41.62], [-0.43, 1.06, 39.25], [0.59, 8.21, 39.25], [1.61, 5.15, 39.25], [-1.45, 4.13, 39.25], [2.64, 7.19, 36.88], [-2.47, 2.08, 36.88], [-0.43, 1.06, 36.88], [0.59, 3.11, 36.88], [-0.43, 6.17, 36.88], [1.61, 5.15, 36.88], [-0.43, 1.06, 34.51], [0.59, 8.21, 34.51], [1.61, 5.15, 34.51], [-1.45, 4.13, 34.51], [3.01, 7.01, 32.27], [-2.61, 1.78, 32.14], [-0.4, 1.05, 32.1], [0.25, 3.3, 31.86], [-0.25, 6.54, 32.22], [1.61, 5.15, 32.15], [-0.48, 0.85, 29.74], [0.57, 8.27, 30.04], [1.83, 5.66, 29.71], [-1.72, 3.75, 29.72], [0.15, 3.91, 27.47], [-0.07, 7.29, 27.35], [1.55, 5.51, 27.53], [-1.31, 9.54, 50.66], [-6.18, 4.88, 51.05], [-4.45, 3.24, 50.96], [-4.29, 3.55, 48.69], [-3.55, 10.16, 48.74], [-2.62, 6.91, 48.7], [-5.52, 6.2, 48.39], [-1.45, 9.24, 46.6], [-6.58, 4.08, 46.36], [-4.52, 3.11, 46.33], [-3.5, 5.15, 46.11], [-4.5, 8.24, 46.37], [-2.48, 7.18, 46.4], [-4.52, 3.11, 43.99], [-3.49, 10.26, 43.99], [-2.47, 7.19, 43.99], [-5.54, 6.17, 43.99], [-1.45, 9.24, 41.62], [-6.56, 4.13, 41.62], [-4.52, 3.11, 41.62], [-3.49, 5.15, 41.62], [-4.52, 8.21, 41.62], [-2.47, 7.19, 41.62], [-4.52, 3.11, 39.25], [-3.49, 10.26, 39.25], [-2.47, 7.19, 39.25], [-5.54, 6.17, 39.25], [-1.45, 9.24, 36.88], [-6.56, 4.13, 36.88], [-4.52, 3.11, 36.88], [-3.49, 5.15, 36.88], [-4.52, 8.21, 36.88], [-2.47, 7.19, 36.88], [-4.52, 3.11, 34.51], [-3.49, 10.26, 34.51], [-2.47, 7.19, 34.51], [-5.54, 6.17, 34.51], [-1.81, 9.4, 32.28], [-6.36, 4.51, 32.06], [-4.54, 3.11, 32.14], [-3.12, 4.96, 31.99], [-4.72, 7.83, 31.97], [-2.48, 7.17, 32.17], [-4.65, 2.83, 29.83], [-3.46, 10.25, 30.01], [-2.28, 7.51, 29.76], [-5.65, 6.12, 29.61], [-3.41, 5.16, 27.74], [-4.42, 8.45, 27.4], [-2.41, 7.1, 27.57]], "relaxed_positions_A": [[-2.04, 6.14, 6.55], [-4.08, 4.1, 7.05], [-4.08, 4.09, 9.02], [0.0, 8.17, 10.99], [-2.04, 6.13, 11.39], [-4.09, 4.09, 13.75], [-2.04, 6.13, 14.16], [-2.04, 6.13, 16.14], [-2.04, 6.13, 18.12], [-4.09, 4.09, 18.53], [-2.04, 6.13, 20.88], [-4.08, 4.02, 21.66], [-4.05, 3.97, 23.63], [-0.02, 8.27, 25.22], [-2.09, 6.31, 24.94], [-2.04, 10.23, 6.55], [-4.08, 8.19, 7.05], [-4.08, 8.18, 9.02], [-4.09, 4.09, 10.99], [-2.04, 10.22, 11.39], [-4.09, 8.17, 13.75], [-2.04, 10.22, 14.16], [-2.04, 10.22, 16.14], [-2.04, 10.22, 18.12], [-4.09, 8.17, 18.53], [-2.04, 10.22, 20.88], [-4.07, 8.18, 21.2], [-4.19, 8.21, 23.16], [-3.99, 4.08, 25.63], [-2.08, 10.27, 26.02], [-6.12, 6.14, 6.55], [-8.17, 4.1, 7.05], [-8.17, 4.09, 9.02], [-4.09, 8.17, 10.99], [-6.13, 6.13, 11.39], [0.0, 0.0, 13.75], [-6.13, 6.13, 14.16], [-6.13, 6.13, 16.14], [-6.13, 6.13, 18.12], [0.0, 0.0, 18.53], [-6.13, 6.13, 20.88], [-0.0, 0.03, 21.18], [-8.12, 4.11, 23.15], [-4.29, 8.19, 25.12], [-6.18, 5.95, 25.59], [2.05, 6.14, 6.55], [0.01, 4.1, 7.05], [0.0, 4.09, 9.02], [4.09, 8.17, 10.99], [2.04, 6.13, 11.39], [0.0, 4.09, 13.75], [2.04, 6.13, 14.16], [2.04, 6.13, 16.14], [2.04, 6.13, 18.12], [0.0, 4.09, 18.53], [2.04, 6.13, 20.88], [0.02, 4.07, 21.38], [-0.14, 3.85, 23.33], [-8.09, 4.04, 25.1], [2.04, 6.17, 24.96], [-2.04, 2.05, 6.55], [0.01, 8.19, 7.05], [0.0, 8.18, 9.02], [0.0, 4.09, 10.99], [-2.04, 2.04, 11.39], [0.0, 8.17, 13.75], [-2.04, 2.04, 14.16], [-2.04, 2.04, 16.14], [-2.04, 2.04, 18.12], [0.0, 8.17, 18.53], [-2.04, 2.04, 20.88], [-0.0, 8.22, 21.29], [0.01, 8.33, 23.25], [-0.28, 3.7, 25.29], [-2.06, 1.73, 26.05], [2.78, 7.51, 50.66], [-2.1, 2.85, 51.04], [-0.36, 1.21, 50.96], [-0.2, 1.52, 48.69], [0.54, 8.13, 48.73], [1.47, 4.88, 48.7], [-1.44, 4.17, 48.38], [2.64, 7.21, 46.59], [-2.5, 2.05, 46.35], [-0.43, 1.07, 46.33], [0.59, 3.12, 46.11], [-0.41, 6.21, 46.36], [1.61, 5.15, 46.4], [-0.43, 1.07, 43.99], [0.59, 8.23, 43.99], [1.61, 5.16, 43.99], [-1.45, 4.14, 43.99], [2.64, 7.2, 41.62], [-2.47, 2.1, 41.62], [-0.43, 1.07, 41.62], [0.59, 3.12, 41.62], [-0.43, 6.18, 41.62], [1.61, 5.16, 41.62], [-0.43, 1.07, 39.24], [0.59, 8.23, 39.24], [1.61, 5.16, 39.24], [-1.45, 4.14, 39.24], [2.64, 7.2, 36.87], [-2.47, 2.1, 36.87], [-0.43, 1.07, 36.87], [0.59, 3.12, 36.87], [-0.43, 6.18, 36.87], [1.61, 5.16, 36.87], [-0.43, 1.07, 34.5], [0.59, 8.23, 34.5], [1.61, 5.16, 34.5], [-1.45, 4.14, 34.5], [3.05, 7.01, 32.26], [-2.62, 1.77, 32.14], [-0.41, 1.07, 32.07], [0.21, 3.34, 31.88], [-0.22, 6.59, 32.22], [1.61, 5.18, 32.1], [-0.49, 0.87, 29.75], [0.57, 8.3, 29.98], [1.81, 5.65, 29.71], [-1.72, 3.82, 29.69], [0.21, 3.83, 27.52], [-0.07, 7.26, 27.36], [1.54, 5.5, 27.47], [-1.31, 9.55, 50.66], [-6.18, 4.89, 51.04], [-4.45, 3.25, 50.96], [-4.29, 3.56, 48.69], [-3.55, 10.17, 48.73], [-2.62, 6.92, 48.7], [-5.52, 6.21, 48.38], [-1.45, 9.26, 46.59], [-6.58, 4.09, 46.35], [-4.52, 3.12, 46.33], [-3.5, 5.16, 46.11], [-4.5, 8.26, 46.36], [-2.48, 7.2, 46.4], [-4.52, 3.12, 43.99], [-3.49, 10.27, 43.99], [-2.47, 7.2, 43.99], [-5.54, 6.18, 43.99], [-1.45, 9.25, 41.62], [-6.56, 4.14, 41.62], [-4.52, 3.12, 41.62], [-3.49, 5.16, 41.62], [-4.52, 8.23, 41.62], [-2.47, 7.2, 41.62], [-4.52, 3.12, 39.24], [-3.49, 10.27, 39.24], [-2.47, 7.2, 39.24], [-5.54, 6.18, 39.24], [-1.45, 9.25, 36.87], [-6.56, 4.14, 36.87], [-4.52, 3.12, 36.87], [-3.49, 5.16, 36.87], [-4.52, 8.23, 36.87], [-2.47, 7.2, 36.87], [-4.52, 3.12, 34.5], [-3.49, 10.27, 34.5], [-2.47, 7.2, 34.5], [-5.54, 6.18, 34.5], [-1.84, 9.42, 32.26], [-6.35, 4.56, 32.06], [-4.54, 3.12, 32.11], [-3.08, 4.95, 32.05], [-4.72, 7.84, 31.96], [-2.48, 7.18, 32.12], [-4.64, 2.85, 29.84], [-3.47, 10.24, 29.94], [-2.27, 7.47, 29.75], [-5.73, 6.19, 29.45], [-3.42, 5.14, 27.71], [-4.42, 8.44, 27.45], [-2.42, 7.08, 27.5]], "largest_force_eV_per_A": 0.02}, "notes_on_the_results": {"warnings": ["The slab of Rb₂HgO₂ carries a field, by which its levels are put 0.35 eV lower at the interface than in its middle. The values are less sure for that.", "Ca₃PN's bare levels, and so the dipole, are those of its partly filled plane, and may be far from a real surface's. So may the line-up, where the crystals hardly bond.", "In r²SCAN's narrower gaps the two crystals' bands overlap, so charge that passes between them may make the offsets too small."]}, "run_times": ["structure search with the learned potential PET-MAD and D3 (175 atoms): 386 s on 16 vCPUs (AMD EPYC).", "r²SCAN+rVV10 potentials and edges of a bulk crystal in our DFT code, 2 runs (5 atoms): 4 to 5 s each on 16 vCPUs (AMD EPYC).", "HSE06 band edges of a bulk crystal in our DFT code, 2 runs (5 atoms): 7 to 8 s each on 16 vCPUs (AMD EPYC).", "r²SCAN+rVV10 relaxation of a slab in our DFT code (175 atoms): 4,075 s on 16 vCPUs (Intel Xeon).", "r²SCAN+rVV10 single point of a slab in our DFT code (175 atoms): 1,161 s on 16 vCPUs (Intel Xeon).", "r²SCAN+rVV10 relaxation of a slab in our DFT code, 3 runs (75 to 100 atoms): 108 to 213 s each on 16 vCPUs (Intel Xeon).", "r²SCAN+rVV10 single point of a slab in our DFT code, 4 runs (75 to 175 atoms): 72 to 253 s each on 16 vCPUs (Intel Xeon).", "r²SCAN+rVV10 relaxation of a slab in our DFT code (175 atoms): 1,682 s on 16 vCPUs (Intel Xeon)."]}